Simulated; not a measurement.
{"series": "Light impurities in TiSi, at Ti vacancies", "what_changes": "the guest", "about": "These values are gathered from the members' own records, and the series may have further members that aren't given here. A pair of members is compared in the methods that have both. The methods disagree on it if two put it in opposite orders, each by more than any stated margin, and it's otherwise too close to tell if one is within that margin. Signs are counted likewise. A percentage is null where the mean size is within the margin. Agreement between methods doesn't show that they're right.", "quantities": [{"quantity": "the static solution energy from the guest's element, with the removed atom going to its own pure element, in eV", "methods_and_checks": ["Calculated in VASP, in an ideal crystal, at r²SCAN's structures, which began from learned potentials' searches. The other methods are single points. We found no sound measurement for this sort of guest and host, so these values are unchecked."], "members": [{"member": "H", "note": "The guest's element is taken as H₂ gas.", "r²SCAN": 3.37, "r²SCAN+rVV10": 3.42, "PBEsol": 3.19, "RPBE": 3.22}, {"member": "He", "note": "The guest's element is taken as He gas.", "r²SCAN": 4.47, "r²SCAN+rVV10": 4.54, "PBEsol": 4.42, "RPBE": 4.26}, {"member": "B", "note": "The guest's element is taken as α-rhombohedral B. That vacancy isn't a plain one: with the guest a host atom leaves its site.", "r²SCAN": 3.72, "r²SCAN+rVV10": 3.72, "PBEsol": 3.36, "RPBE": 3.31}, {"member": "C", "note": "The guest's element is taken as diamond, which is not its standard state.", "r²SCAN": 4.42, "r²SCAN+rVV10": 4.52, "PBEsol": 4.38, "RPBE": 4.11}, {"member": "N", "note": "The guest's element is taken as N₂ gas.", "r²SCAN": 3.29, "r²SCAN+rVV10": 3.22, "PBEsol": 3.02, "RPBE": 3.42}, {"member": "O", "note": "The guest's element is taken as O₂ gas.", "r²SCAN": 1.1, "r²SCAN+rVV10": 1.08, "PBEsol": 1.06, "RPBE": 1.3}, {"member": "F", "note": "The guest's element is taken as F₂ gas.", "r²SCAN": 1.41, "r²SCAN+rVV10": 1.42, "PBEsol": 1.57, "RPBE": 1.61}, {"member": "P", "note": "The guest's element is taken as P₂ gas, which is not its standard state. That vacancy isn't a plain one: with the guest a host atom takes another element's site.", "r²SCAN": 2.7, "r²SCAN+rVV10": 2.52, "PBEsol": 2.02, "RPBE": 2.61}, {"member": "S", "note": "The guest's element is taken as S₂ gas, which is not its standard state. That vacancy isn't a plain one: with the guest a host atom leaves its site.", "r²SCAN": 2.81, "r²SCAN+rVV10": 2.64, "PBEsol": 2.22, "RPBE": 2.76}, {"member": "Ar", "note": "The guest's element is taken as Ar gas. Its own record lists a doubt.", "r²SCAN": 9.27, "r²SCAN+rVV10": 9.17, "PBEsol": 8.82, "RPBE": 9.04}, {"member": "Br", "note": "The guest's element is taken as Br₂ gas, which is not its standard state. In the lowest interstitial at least one of the host's atoms has left its own site, which may take a high barrier. The values assume that such an atom stays near, though it may go off altogether and leave the guest with a vacancy. By the quicker settings, the guest in the undisturbed crystal lies about 0.3 eV higher, and would have a higher solution energy, a stronger binding to vacancies and perhaps a lower barrier, by up to that much. That vacancy isn't a plain one: with the guest a host atom leaves its site. Its own record lists a doubt.", "r²SCAN": 5.28, "r²SCAN+rVV10": 5.11, "PBEsol": 4.67, "RPBE": 5.2}, {"member": "I", "note": "The guest's element is taken as I₂ gas, which is not its standard state. In the lowest interstitial at least one of the host's atoms has left its own site, which may take a high barrier. The values assume that such an atom stays near, though it may go off altogether and leave the guest with a vacancy. By the quicker settings, the guest in the undisturbed crystal lies about 2.0 eV higher, and would have a higher solution energy, a stronger binding to vacancies and perhaps a lower barrier, by up to that much. That vacancy isn't a plain one: with the guest a host atom leaves its site. Its own record lists a doubt.", "r²SCAN": 6.32, "r²SCAN+rVV10": 6.08, "PBEsol": 5.44, "RPBE": 6.06}], "agreement": {"margin": 0.03, "all methods": {"on_each_member's_sign": {"agree": 12, "disagree": 0}, "on_each_pair's_order": {"agree": 63, "disagree": 2, "too_close_to_tell": 1}}, "r²SCAN+rVV10 against r²SCAN": {"on_each_member's_sign": {"agree": 12, "disagree": 0}, "on_each_pair's_order": {"agree": 65, "disagree": 0, "too_close_to_tell": 1}, "mean_difference": -0.06, "mean_absolute_difference_as_percent_of_the_mean_size": 2.5, "mean_absolute_difference_in_changes_between_members_as_percent_of_their_mean_size": 5.3}, "PBEsol against r²SCAN": {"on_each_member's_sign": {"agree": 12, "disagree": 0}, "on_each_pair's_order": {"agree": 66, "disagree": 0}, "mean_difference": -0.332, "mean_absolute_difference_as_percent_of_the_mean_size": 8.9, "mean_absolute_difference_in_changes_between_members_as_percent_of_their_mean_size": 15.1}, "RPBE against r²SCAN": {"on_each_member's_sign": {"agree": 12, "disagree": 0}, "on_each_pair's_order": {"agree": 64, "disagree": 2}, "mean_difference": -0.105, "mean_absolute_difference_as_percent_of_the_mean_size": 4.8, "mean_absolute_difference_in_changes_between_members_as_percent_of_their_mean_size": 9.4}}}, {"quantity": "the static binding energy of an interstitial guest to the vacancy, positive where they attract, in eV", "methods_and_checks": ["Calculated in VASP, in an ideal crystal, at r²SCAN's structures, which began from learned potentials' searches. The other methods are single points. We found no sound measurement for this sort of guest and host, so these values are unchecked."], "members": [{"member": "H", "r²SCAN": 0.27, "r²SCAN+rVV10": 0.26, "PBEsol": 0.23, "RPBE": 0.25}, {"member": "He", "r²SCAN": 2.84, "r²SCAN+rVV10": 2.86, "PBEsol": 2.68, "RPBE": 2.79}, {"member": "B", "note": "That vacancy isn't a plain one: with the guest a host atom leaves its site.", "r²SCAN": 1.12, "r²SCAN+rVV10": 1.2, "PBEsol": 1.38, "RPBE": 1.12}, {"member": "C", "r²SCAN": 0.65, "r²SCAN+rVV10": 0.65, "PBEsol": 0.61, "RPBE": 0.56}, {"member": "N", "r²SCAN": 0.68, "r²SCAN+rVV10": 0.7, "PBEsol": 0.62, "RPBE": 0.58}, {"member": "O", "r²SCAN": 1.0, "r²SCAN+rVV10": 1.03, "PBEsol": 1.0, "RPBE": 0.97}, {"member": "F", "r²SCAN": 1.44, "r²SCAN+rVV10": 1.44, "PBEsol": 1.44, "RPBE": 1.42}, {"member": "P", "note": "That vacancy isn't a plain one: with the guest a host atom takes another element's site.", "r²SCAN": 2.8, "r²SCAN+rVV10": 2.9, "PBEsol": 2.94, "RPBE": 2.62}, {"member": "S", "note": "That vacancy isn't a plain one: with the guest a host atom leaves its site.", "r²SCAN": 3.04, "r²SCAN+rVV10": 3.13, "PBEsol": 2.98, "RPBE": 2.78}, {"member": "Ar", "note": "Its own record lists a doubt.", "r²SCAN": 4.49, "r²SCAN+rVV10": 4.57, "PBEsol": 4.43, "RPBE": 4.27}, {"member": "Br", "note": "In the lowest interstitial at least one of the host's atoms has left its own site, which may take a high barrier. The values assume that such an atom stays near, though it may go off altogether and leave the guest with a vacancy. By the quicker settings, the guest in the undisturbed crystal lies about 0.3 eV higher, and would have a higher solution energy, a stronger binding to vacancies and perhaps a lower barrier, by up to that much. That vacancy isn't a plain one: with the guest a host atom leaves its site. Its own record lists a doubt.", "r²SCAN": 4.67, "r²SCAN+rVV10": 4.79, "PBEsol": 4.74, "RPBE": 4.37}, {"member": "I", "note": "In the lowest interstitial at least one of the host's atoms has left its own site, which may take a high barrier. The values assume that such an atom stays near, though it may go off altogether and leave the guest with a vacancy. By the quicker settings, the guest in the undisturbed crystal lies about 2.0 eV higher, and would have a higher solution energy, a stronger binding to vacancies and perhaps a lower barrier, by up to that much. That vacancy isn't a plain one: with the guest a host atom leaves its site. Its own record lists a doubt.", "r²SCAN": 5.38, "r²SCAN+rVV10": 5.49, "PBEsol": 5.37, "RPBE": 5.06}], "agreement": {"margin": 0.03, "all methods": {"on_each_member's_sign": {"agree": 12, "disagree": 0}, "on_each_pair's_order": {"agree": 63, "disagree": 1, "too_close_to_tell": 2}}, "r²SCAN+rVV10 against r²SCAN": {"on_each_member's_sign": {"agree": 12, "disagree": 0}, "on_each_pair's_order": {"agree": 64, "disagree": 1, "too_close_to_tell": 1}, "mean_difference": 0.0533, "mean_absolute_difference_as_percent_of_the_mean_size": 2.3, "mean_absolute_difference_in_changes_between_members_as_percent_of_their_mean_size": 2.7}, "PBEsol against r²SCAN": {"on_each_member's_sign": {"agree": 12, "disagree": 0}, "on_each_pair's_order": {"agree": 64, "disagree": 1, "too_close_to_tell": 1}, "mean_difference": 0.00333, "mean_absolute_difference_as_percent_of_the_mean_size": 3.2, "mean_absolute_difference_in_changes_between_members_as_percent_of_their_mean_size": 5.7}, "RPBE against r²SCAN": {"on_each_member's_sign": {"agree": 12, "disagree": 0}, "on_each_pair's_order": {"agree": 64, "disagree": 0, "too_close_to_tell": 2}, "mean_difference": -0.133, "mean_absolute_difference_as_percent_of_the_mean_size": 5.6, "mean_absolute_difference_in_changes_between_members_as_percent_of_their_mean_size": 6.7}}}]}